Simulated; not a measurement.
{"reaction": "Hf(CH3O)(MeCp)2(CH3) + HOSiH2OSiH2OH → Hf(OSiH2OSiH2OH)(CH3O)(MeCp)2 + CH4", "site": "HOSiH2OSiH2OH stands for a pair of neighbouring silanols. The surface is silica.", "what": "Exchange. It breaks Hf–C and H–O, and makes Hf–O and H–C.", "abbreviations": {"MeCp": "methylcyclopentadienyl, C6H7"}, "about": "In area-selective deposition, unwanted growth often starts at a few sites or flaws of the surface that should stay bare. This is one first reaction at such a site, of a precursor, a fragment of one, an inhibitor, a co-reactant or a by-product. The second reactant is a small molecule that stands for one site of a surface, and its other groups only cap the bonds that would go on into the solid. It's free in the gas, so it lacks the solid's stiffness, crowding and neighbouring sites, and a cap that bends round and binds can set a value or a trend. Each molecule is taken as a monomer, though some dimerise, as many of Al's do. The entropies and rates are those of two free molecules, so they don't give a chance of sticking to a surface. The reaction was listed by rule, so the same pair may react faster in another way, and its molecules may never have been made. A complex may be held by a cap, and needn't be the lowest. Formulas show which atoms were joined at the start, and no multiple bonds.", "method": {"program": "PySCF 2.15.1, in Gaussian basis sets with density fitting. Elements beyond Kr have scalar-relativistic core potentials, and lighter ones no relativity.", "search": "The learned potential OrbMol-v2 searched each molecule's shapes, conformers and spins. It sought the path from random guesses with the bonds half made, and by drawing the free molecules together, and followed each saddle down on both sides. Isomers of one complex are taken to interconvert freely.", "structures": "The lowest few forms of each molecule and the lowest path's saddles were relaxed in ωB97X-D3(BJ), in def2-TZVP with def2-SVP on C and H. So were that path's intermediates, and the reactants' complex and the deepest one where the potential binds them by over 34 kJ/mol, in one whole spin. That functional also gave the harmonic vibrations (by finite differences), the dipoles, the Mayer bond orders and the Hirshfeld charges, whose free atoms are spherical, spin-restricted Hartree–Fock ones.", "energies": "Single points on those structures in def2-TZVPD, with no counterpoise correction. ωB97M-V is the main method, and each molecule has the spin that is lowest in it. Open shells are unrestricted, and so is a singlet saddle, pair's complex or molecule with a partly filled d shell, where ωB97X-D3(BJ) finds that lower. Those states were tested for stability only in that functional, from which the others start. The d⁰ molecules of Cr, Ru and Os were tested too, unless a doubt says otherwise, but are taken as open shells only where all four functionals prefer that by 8 kJ/mol or more, since exact exchange favours it. Other singlet molecules are restricted and untested. r²SCAN has no exact exchange, and usually puts barriers too low. Spin–orbit coupling is left out, but for the levels of free O, OH and halogen atoms, which are from separate first-order PBE0 runs in our DFT code.", "thermal_terms": "Ideal gases at 1 bar, of rigid rotors with unscaled harmonic vibrations, each in one conformer. The entropy of modes under about 100 cm⁻¹ is damped by Grimme's formula. All the methods share these terms.", "rates": "Transition-state theory from the free reactants over each saddle, with Eckart's tunnelling. That is in series with their meeting, as hard spheres 5 Å across, and with the products' parting, by detailed balance with such a meeting (or for a single product, with its falling apart at kT/h). They're forward rates, in the limit of high pressure, with any complex in a steady state. An error of 10 kJ/mol changes one eightfold at 300 °C. The shared entropies' error can be tenfold too, and isn't in the spread."}, "known_errors": ["Against measurements on small molecules, ωB97M-V missed three of our five marks. Its reaction enthalpies are off by 7 kJ/mol on average (8%) in 27 cases with no transition metal, which passed, and by 20 (24%) in 14 with one, which missed. Its 16 rates of abstraction are off threefold on average, which passed. Its 12 other rates are off twentyfold, and their changes between like cases by 106%, which missed. The worst are its only two of transition metals: Ti(NMe2)4 with NH3 is ten million times too slow, for no known reason, and Fe(CO)4 with H2, which changes spin, 20,000 times too fast. Its 20 activation energies are off by 7 kJ/mol (42%), which missed. In that order CCSD(T), which lacks that Ti case, is off by 6%, 16%, elevenfold, eightfold and 21%. Four more cases have no calculated rate. Nearly all the rates are of silanes and germanes, and none is of Mo, W, Ru, Rh or Ir, nor of an exchange between centres, a silylation, an addition to an oxo or a transfer of O.", "In 47 random cases with a rate, most of them small, a separate search from other random starts gave one over ten times higher in 1 (2%), by 300,000 times, and over ten times lower in 2.", "DFT refines only the potential's lowest saddle for a stage, unless that fails. ", "No site's model was checked against a measurement on a surface. So a small difference between two sites may be chance."], "molecules": {"Hf(CH3O)(MeCp)2(CH3)": {"spin": "singlet", "reacting_bonds": ["Hf–C 2.27 Å, order 1.07"], "charges_e": ["Hf +0.56"], "dipole_D": 1.67, "symmetry_number": 1}, "HOSiH2OSiH2OH": {"spin": "singlet", "reacting_bonds": ["H–O 0.97 Å, order 0.93"], "dipole_D": 2.44, "symmetry_number": 1}, "Hf(OSiH2OSiH2OH)(CH3O)(MeCp)2": {"spin": "singlet", "reacting_bonds": ["Hf–O 1.99 Å, order 0.92"], "charges_e": ["Hf +0.64"], "dipole_D": 5.14, "symmetry_number": 1}, "CH4": {"spin": "singlet", "reacting_bonds": ["H–C 1.10 Å, order 1.00"], "dipole_D": 0.0, "symmetry_number": 12}}, "reaction_enthalpy_at_298_K_kJ_mol": {"ωB97M-V": -213.7, "PW6B95-D3(BJ)": -216.2, "PBE0-D3(BJ)": -211.4, "r²SCAN-D4": -218.6, "range": "7.2 kJ/mol, 3% of their mean size", "signs": "agree"}, "of_which_zero_point_kJ_mol": 3.5, "reaction_entropy_at_298_K_J_mol_K": -72.5, "ωB97M-V_reaction_free_energy_at_1_bar_kJ_mol": {"100 °C": -186.1, "200 °C": -177.7, "300 °C": -169.0, "400 °C": -160.0}, "paths": [{"whole_spin": "singlet", "tries": 224, "path": "The lowest found. A lower one may exist.", "stages": [{"saddle_between": "the reactants' complex and the products' complex, by descents on the potential, whose saddle is like this one", "imaginary_mode_cm-1": "364i", "enthalpy_over_the_free_reactants_at_298_K_kJ_mol": {"ωB97M-V": 1.3, "PW6B95-D3(BJ)": -1.4, "PBE0-D3(BJ)": -1.0, "r²SCAN-D4": -5.0, "range": "6.3 kJ/mol, of values near zero", "signs": "too near zero to tell"}, "of_which_zero_point_kJ_mol": 5.5, "entropy_at_298_K_J_mol_K": -246.8, "parting": ["Hf–C 2.52 Å, order 0.74", "H–O 1.06 Å, order 0.58"], "forming": ["Hf–O 2.31 Å, order 0.38", "H–C 1.56 Å, order 0.28"], "other_bonds_between_the_two": ["Hf–H 2.23 Å, order 0.15"], "charge_on_the_first_reactants_atoms_e": 0.15, "structure_Å": "Hf 0.00 0.00 0.00; C 0.86 -2.12 1.07; H 1.35 -1.55 1.87; H 1.65 -2.70 0.57; H 0.20 -2.84 1.58; C 0.79 3.03 -1.57; H 0.86 3.76 -0.75; H -0.28 2.91 -1.83; H 1.30 3.45 -2.44; C 1.41 1.72 -1.16; C 2.06 1.45 0.07; H 2.19 2.16 0.88; C 2.53 0.12 0.05; H 3.06 -0.38 0.86; C 2.18 -0.45 -1.20; H 2.39 -1.47 -1.52; C 1.51 0.54 -1.95; H 1.12 0.41 -2.96; C -2.70 2.45 0.35; H -2.14 3.09 -0.34; H -3.24 3.09 1.06; H -3.44 1.88 -0.23; C -1.78 1.53 1.11; C -2.05 0.20 1.51; H -2.96 -0.36 1.28; C -0.98 -0.25 2.32; H -0.91 -1.23 2.80; C 0.00 0.77 2.36; H 0.95 0.73 2.89; C -0.51 1.87 1.61; H -0.02 2.84 1.47; C -1.44 0.51 -2.82; H -2.49 0.58 -3.16; H -1.02 -0.42 -3.23; H -0.89 1.35 -3.27; O -1.39 0.56 -1.42; O -3.87 -0.44 -1.14; H -2.96 -0.05 -1.13; Si -4.00 -2.06 -1.12; H -3.72 -2.61 0.24; H -5.37 -2.42 -1.55; O -2.94 -2.78 -2.16; Si -1.34 -3.05 -2.06; H -0.76 -2.90 -3.41; H -1.07 -4.41 -1.53; O -0.65 -1.97 -1.04; H -0.05 -2.22 -0.19"}], "lowest_complexes_found": [{"what": "the reactants' complex", "enthalpy_over_the_free_reactants_at_298_K_kJ_mol": {"ωB97M-V": -58.9, "PW6B95-D3(BJ)": -55.4, "PBE0-D3(BJ)": -59.5, "r²SCAN-D4": -57.8, "range": "4.1 kJ/mol, 7% of their mean size", "signs": "agree"}, "entropy_at_298_K_J_mol_K": -215.8, "parting": ["Hf–C 2.25 Å, order 1.14", "H–O 0.97 Å, order 0.85"], "forming": ["Hf–O 3.93 Å, order 0.04", "H–C 2.99 Å, order 0.00"], "charge_on_the_first_reactants_atoms_e": 0.18}]}], "rates": {"°C": [100, 200, 300, 400], "log10_rate_constant_cm3_per_molecule_and_s": {"ωB97M-V": [-19.4, -19.2, -19.1, -18.9], "PW6B95-D3(BJ)": [-19.1, -18.9, -18.8, -18.7], "PBE0-D3(BJ)": [-19.1, -19.0, -18.9, -18.7], "r²SCAN-D4": [-18.7, -18.6, -18.6, -18.5], "range": [0.7, 0.6, 0.5, 0.4]}, "ωB97M-V_log10_chance_per_collision": [-9.8, -9.7, -9.5, -9.4], "ωB97M-V_limited_at_300_°C_by": "a saddle", "ωB97M-V_tunnelling_factor_at_the_highest_saddle": [1.1, 1.0, 1.0, 1.0]}, "doubts": ["Some of these results are doubtful; see the notes after them."], "notes_on_the_results": {"doubts": ["The proton passes straight from the first OH. "]}, "run_times": ["search over shapes, conformers and spins, with the learned potential OrbMol-v2, 2 runs (36 to 42 atoms): 297 to 501 s each on 16 vCPUs (AMD EPYC).", "ωB97X-D3(BJ) relaxations and vibrations, and single points in four functionals, in PySCF (36 atoms): 8,254 s on 16 vCPUs (AMD EPYC).", "search over shapes, conformers and spins, with the learned potential OrbMol-v2, 2 runs (5 to 11 atoms): 9 to 36 s each on 4 vCPUs (Intel Xeon).", "ωB97X-D3(BJ) relaxations and vibrations, and single points in four functionals, in PySCF (11 atoms): 267 s on 8 vCPUs (AMD EPYC).", "ωB97X-D3(BJ) relaxations and vibrations, and single points in four functionals, in PySCF (42 atoms): 10,527 s on 32 vCPUs (AMD EPYC).", "ωB97X-D3(BJ) relaxations and vibrations, and single points in four functionals, in PySCF (5 atoms): 15 s on 4 vCPUs (AMD EPYC).", "search for a reaction's path, with the learned potential OrbMol-v2 (47 atoms): 4,079 s on 16 vCPUs (AMD EPYC).", "ωB97X-D3(BJ) saddle search and vibrations, and single points in four functionals, in PySCF (47 atoms): 15,472 s on 32 vCPUs (AMD EPYC).", "ωB97X-D3(BJ) relaxation of a complex, its vibrations, and single points in four functionals, in PySCF (47 atoms): 15,222 s on 32 vCPUs (Intel Xeon).", "search for a reaction's path, with the learned potential OrbMol-v2 (47 atoms): 2,372 s on 32 vCPUs (AMD EPYC)."]}